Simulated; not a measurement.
{"property": "migration barrier, by several methods", "host": "GaAs", "host_structure": "zinc-blende", "defect": "interstitial B", "charge": 1, "unpaired_electrons": 0, "definition": "The highest point of the lowest path that was found on which the guest can travel without end in at least one direction, counted from the defect's lowest form (a form is a relaxed local minimum), at a fixed charge and spin. As for diffusion in equilibrium, the path needn't pass through that form, though a guest that starts there has to get out of it first. The guest may take a host atom's site while that atom stays beside it (within 3.3 Å for the lowest form, unless the path has a lower one, and about 4.7 Å on the way, or 0.3 Å more in the larger cell). It leaves out the energy to form the defect, and any trapping at others. That path is r²SCAN's, for travel in all three dimensions. A rough first look in r²SCAN tried the charges +3, +1 and −1. This one was taken as the lowest of those over part of the gap. It needn't be the stable one at a given Fermi level.", "in_every_method": "The structures are r²SCAN's, in fixed supercells on the host's r²SCAN lattice, and the other methods' values are at those. A method shares the doubts of those that it builds on. There is no zero-point, thermal or spin–orbit term, and the two functionals have no added dispersion term. The values are for supercells with no spin polarisation, and a state with opposite moments on two parts of the defect can be lower. A charged cell has a uniform background, and no correction, which would nearly cancel in a barrier.", "check_against_measurements": "The measured barriers were of guests and vacancies, mostly in silicon, all under 2.1 eV, and none of a halogen. RPA+ and CCSD(T) came no nearer than r²SCAN. The search can miss a lower form or path, which no later method would mend, and a measured barrier can include trapping or be along a harder direction.", "methods": [{"method": "r²SCAN", "program": "dft", "how": "Plane-wave PAW DFT, on the host's r²SCAN lattice, with the supercell fixed and all atoms free. Forms were relaxed from many starts and joined by climbing-image elastic bands, in r²SCAN at 420 eV, in 64 sites with 2×2×2 k-points. The search then went on from its low forms and hops in 216 sites with one mean-value k-point. In all it took 84 relaxations and 50 bands in r²SCAN. r²SCAN's barrier is from single points on the deciding structures, at 520 eV with 2×2×2 k-points. Those runs were made earlier, and aren't among the times below.", "known_error": "It missed 20 measured barriers in covalent semiconductors by 0.11 eV on average (at worst 0.75 too low).", "barrier_eV": 0.74}, {"method": "HSE06", "program": "dft", "how": "r²SCAN's value, plus the change from r²SCAN to HSE06 in self-consistent single points, in 64 sites at 520 eV with 2×2×2 k-points.", "known_error": "It missed 20 measured barriers in covalent semiconductors by 0.14 eV on average (at worst 0.76 too low).", "barrier_eV": 0.79}, {"method": "RPA+ on r²SCAN's orbitals", "program": "dft", "how": "r²SCAN's value, plus the change from r²SCAN to exact exchange with random-phase correlation and a local short-range correction, evaluated once on r²SCAN's orbitals. That is for the whole cell of 64 sites at 500 eV, without the cores' correlation, at the one k-point (½, ½, 0).", "known_error": "It missed 19 measured barriers in covalent semiconductors by 0.11 eV on average (at worst 0.78 too low). Another k-point moved its change by up to 0.24 eV in a test with a small gap, and by 0.03 or less in four others.", "barrier_eV": 0.65, "each_run_with_its_scf": ["30.9 minutes on 32 vCPUs, with 25 GiB", "32.5 minutes on 32 vCPUs, with 25 GiB"]}, {"method": "RPA+ on HSE06's orbitals", "program": "dft", "how": "HSE06's value, plus the change from HSE06 to exact exchange with random-phase correlation and a local short-range correction, evaluated once on HSE06's orbitals. That is for the whole cell of 64 sites at 500 eV, without the cores' correlation, at the one k-point (½, ½, 0).", "known_error": "It missed 20 measured barriers in covalent semiconductors by 0.11 eV on average (at worst 0.77 too low). Other k-points moved its change by up to 0.05 eV in five hops in Si and Ge.", "barrier_eV": 0.66, "each_run_with_its_scf": ["39.9 minutes on 32 vCPUs, with 32 GiB", "42.0 minutes on 32 vCPUs, with 32 GiB"]}, {"method": "CCSD(T) embedded in RPA+", "program": "dft", "how": "The value in RPA+ on HSE06's orbitals, plus the change when coupled cluster with singles, doubles and perturbative triples replaces it for 48 electrons on and around 1 B, 2 As and 1 Ga, in the same cell and at the same k-point. It keeps about 8 to 11 virtual natural orbitals for each occupied one, with an MP2 correction for more. The rest of the crystal stays in RPA+.", "known_error": "It missed 20 measured barriers in covalent semiconductors by 0.11 eV on average (at worst 0.73 too low). A larger region or more virtual orbitals moved it by up to 0.03 eV in five simple closed-shell hops.", "doubts": ["Some of these results are doubtful; see the notes after them."], "barrier_eV": 0.71, "each_run_with_its_scf_and_rpa": ["77.8 minutes on 32 vCPUs, with 40 GiB", "86.8 minutes on 32 vCPUs, with 40 GiB"], "notes_on_the_results": {"doubts": ["The region's orbitals weren't clearly set apart from the rest in both structures, so the two regions may not be alike."]}}], "warnings_in_those_runs": {"correlation_precision": "With these settings, the correlated method runs partly below double precision."}, "structures": {"about": "r²SCAN's places in the smaller cell, in Å, of the atoms near the change, at the minimum and then at the saddle, where like atoms are paired by nearness. The saddle needn't lie beside the minimum, so the arrows needn't show a single hop, and an atom's periodic image may be nearer to the guest than the place that is shown. A star marks CCSD(T)'s region.", "unit_cell_ang": [[5.667, 0.0, 0.0], [0.0, 5.667, 0.0], [0.0, 0.0, 5.667]], "supercell_ang": [[0.0, -11.334, 0.0], [-11.334, 0.0, 0.0], [0.0, 0.0, -11.334]], "atoms": ["B* 0.00 0.00 0.00 → 0.53 -0.53 -0.17", "As* 1.34 -1.34 0.63 → 1.67 -1.67 0.83", "Ga* 0.00 0.00 -1.95 → -0.16 0.16 -1.81", "As* -1.34 1.34 0.62 → -1.27 1.27 0.36", "Ga 2.89 0.07 1.90 → 2.97 0.10 1.96", "Ga -0.07 -2.89 1.90 → -0.10 -2.97 1.96", "Ga 2.72 -2.72 -1.03 → 2.87 -2.87 -1.04"]}, "run_times": ["r²SCAN single point, in the DFT code, 2 runs (65 atoms): 29 to 33 s each on 16 vCPUs (AMD EPYC).", "HSE06 single point, in the DFT code, 2 runs (65 atoms): 181 to 184 s each on 16 vCPUs (AMD EPYC).", "RPA+ single point on r²SCAN's orbitals, in the DFT code, 2 runs (65 atoms): 1,853 to 1,953 s each on 32 vCPUs (AMD EPYC).", "RPA+ single point on HSE06's orbitals, in the DFT code, 2 runs (65 atoms): 2,397 to 2,522 s each on 32 vCPUs (AMD EPYC).", "CCSD(T) within RPA+ single point on HSE06's orbitals, in the DFT code, 2 runs (65 atoms): 4,669 to 5,209 s each on 32 vCPUs (AMD EPYC)."]}